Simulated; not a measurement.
{"title": "Cl dissolved in NiSi, between its sites and at its vacancies", "series": ["Cl in silicides, at vacancies", "Cl in silicides, between the sites", "Light impurities in NiSi, at Ni vacancies", "Light impurities in NiSi, at Si vacancies", "Light impurities in NiSi, between the sites"], "method": "Plane-wave PAW DFT in VASP 6.6.1, in a neutral periodic cell of the ideal crystal, of fixed size, with no spin–orbit coupling. The supercells have no spin, though PBEsol tested the guest's main structures for a moment. The learned potentials PET-MAD-S 1.6 and PET-OMat-S 1.0 proposed structures and shaped the optimiser's steps, and give none of the values. r²SCAN relaxed them with quicker settings: a coarse 2×2×2 k-mesh, a smearing of 0.2 eV, a cutoff of 400 eV, and softer PAW datasets, some with fewer semicore shells. Those also gave the guest's force constants, by central differences with the host held still. Its final energies are single points at 500 eV, with the recommended or harder datasets, on a 5×5×5 mesh in the coarse mesh's density (Harris's energy), extrapolated from a smearing of 0.1 eV to none. For those each structure was given any symmetry that it had within 0.1 Å, and stretched to those datasets' lattice, which was relaxed at 800 eV. r²SCAN+rVV10, PBEsol and RPBE gave single points at those structures on the coarse mesh, stretched to each one's own lattice (for r²SCAN+rVV10 only to first order, by the pressure), and take r²SCAN's correction for the mesh and its force constants. Each relaxed its own gases and elements.", "search": "Each potential relaxed the guest from starts all over the crystal and within 2.8 Å of each vacancy, and shook the lowest forms. Forms with a neighbour of another element in the vacancy, and the guest at that neighbour's site, were also sought. r²SCAN screened the unlike low ones by single points, and relaxed the likeliest. A lower form can be missed, and the guest meets no other defect or guest. Twenty random cases were searched again, harder and from another seed but with the same potentials. They gave no lower interstitial, and one trap that was 0.04 eV lower. ", "definitions": "A solution energy is that of putting one guest atom in the crystal, in the lowest form found, and is positive where that costs energy. It's static unless it has the zero-point energies, of the guest and the gas alone. At a vacancy the guest may take the empty site or lie beside it, and the removed atom joins its own pure element (face-centred cubic Ni; diamond-cubic Si), so those energies are lower in a crystal that is poor in that element, and the sites are not for one equilibrium. A binding energy is that gained when an interstitial guest meets a vacancy that is already there. A solubility is the guests per host atom in equilibrium with 1 bar of each named gas, for an ideal gas and guests that don't meet. Above about −2 it only says how far the guest's activity must fall for the solution to be dilute, and any compound that the guest forms with the host would cap it. Values at a temperature count the guest's own harmonic vibrations and its equivalent places, but not the host's vibrations, expansion, melting or changes of phase, which can be worth a decade or two. A relaxation volume is the defect's swelling of the crystal at a fixed shape: the rise in the cell's pressure times its volume, over the bulk modulus for an even scaling of the perfect crystal. A free crystal's can differ much where the crystal is anisotropic or its atoms shift under pressure, and a small one even in sign. The strain energy is roughly what the even swelling would release, and hasn't been taken off.", "known_errors": "We found no sound measurement for this sort of guest and host, so these values are unchecked. In tests, a still finer mesh moved solution and binding energies by up to 0.07 eV (6%) in eight cases, harder datasets at 600 eV by up to 0.04 eV (1%) in six, and a self-consistent density moved five solution energies by up to 0.03 eV (1%). Seventeen metals' vacancies were within 3% of a second program's. The fine mesh's own correction can be 0.6 eV (20 to 60%), so the other methods, which borrow it, aren't wholly independent. The cell's size wasn't tested. Relaxation volumes come from the coarse mesh, and were up to 12% off for five interstitials, and probably about 20% for copper's vacancy, though one doubtful test gave 50%.", "doubts": ["Some of these results are doubtful; see the notes after them."], "host": {"name": "NiSi", "structure": "MnP type", "space_group": "Pnma (62)", "r²SCAN lattice constants, Å": [5.109, 3.343, 5.572], "r²SCAN bulk modulus, under a uniform stretch with no relaxation, GPa": 191, "supercell": "96 sites, about 11 Å or more from their images", "formation energy, eV per atom": {"r²SCAN": -0.48, "r²SCAN+rVV10": -0.49, "PBEsol": -0.59, "RPBE": -0.47}, "r²SCAN mean Bader charges, e": {"Ni": -0.55, "Si": 0.55}}, "forms": {"as an interstitial": {"solution energy, eV": {"from Cl₂ gas": {"static": {"r²SCAN": 4.66, "r²SCAN+rVV10": 4.57, "PBEsol": 4.54, "RPBE": 4.59}, "with zero-point energies": {"r²SCAN": 4.68, "r²SCAN+rVV10": 4.59, "PBEsol": 4.56, "RPBE": 4.6}}, "from HCl, leaving H₂": {"static": {"r²SCAN": 5.64, "r²SCAN+rVV10": 5.54, "PBEsol": 5.48, "RPBE": 5.5}, "with zero-point energies": {"r²SCAN": 5.62, "r²SCAN+rVV10": 5.52, "PBEsol": 5.47, "RPBE": 5.48}}}, "agreement": "r²SCAN, r²SCAN+rVV10, PBEsol and RPBE put the static solution energy from Cl₂ gas from 4.54 to 4.66 eV, a spread of 3% of r²SCAN's value.", "log₁₀ of the solubility in this form": {"under Cl₂": {"100 °C": {"r²SCAN": -67.8, "r²SCAN+rVV10": -66.6, "PBEsol": -66.2, "RPBE": -66.8}, "400 °C": {"r²SCAN": -39.6, "r²SCAN+rVV10": -38.9, "PBEsol": -38.7, "RPBE": -39.0}, "800 °C": {"r²SCAN": -26.4, "r²SCAN+rVV10": -26.0, "PBEsol": -25.8, "RPBE": -26.1}}, "under HCl and H₂": {"100 °C": {"r²SCAN": -81.1, "r²SCAN+rVV10": -79.8, "PBEsol": -79.0, "RPBE": -79.2}, "400 °C": {"r²SCAN": -47.1, "r²SCAN+rVV10": -46.4, "PBEsol": -46.0, "RPBE": -46.1}, "800 °C": {"r²SCAN": -31.3, "r²SCAN+rVV10": -30.8, "PBEsol": -30.5, "RPBE": -30.6}}}, "r²SCAN's lowest form": {"form": "The guest is on a site of Si, 0.07 Å from its centre. An atom of Si (2.6 Å from the guest) stands on a site of Ni. An atom of Ni (3.0 Å from the guest) lies off the sites, or shares one.", "guest's nearest atoms' distances, Å": {"Ni": [2.34, 2.45, 2.45, 2.52, 2.52, 3.0], "Si": [2.64, 2.76, 2.76]}, "guest's Bader charge, e": -0.58, "guest's Bader volume, Å³": 15.6, "quanta of the guest's vibrations, meV": [20, 21, 26], "relaxation volume, Å³": 24.7, "strain energy of the fixed cell, eV": 0.32, "atoms around the guest (x y z from it, Å)": "Ni -0.95 0.00 -2.14; Ni -1.08 1.72 1.37; Ni -1.08 -1.72 1.37; Ni 1.54 1.84 0.75; Ni 1.54 -1.84 0.75; Si 1.80 0.00 -1.93; Si -1.95 1.73 -0.91; Si -1.95 -1.73 -0.91; Ni 3.00 0.00 -0.06; Si 2.44 0.00 2.06; Si -2.62 0.00 1.94; Si -0.09 -3.34 0.06; Si -0.09 3.34 0.06; Si 0.65 1.70 2.88; Si 0.65 -1.70 2.88; Si 0.69 1.82 -2.81; Si 0.69 -1.82 -2.81"}}, "at the Ni vacancy": {"lone vacancy's formation energy, eV": {"r²SCAN": 2.09, "r²SCAN+rVV10": 2.12, "PBEsol": 2.08, "RPBE": 1.93}, "solution energy, with the making of the vacancy, eV": {"from Cl₂ gas": {"static": {"r²SCAN": 4.67, "r²SCAN+rVV10": 4.56, "PBEsol": 4.59, "RPBE": 4.73}, "with zero-point energies": {"r²SCAN": 4.7, "r²SCAN+rVV10": 4.58, "PBEsol": 4.62, "RPBE": 4.76}}, "from HCl, leaving H₂": {"static": {"r²SCAN": 5.65, "r²SCAN+rVV10": 5.52, "PBEsol": 5.53, "RPBE": 5.64}, "with zero-point energies": {"r²SCAN": 5.64, "r²SCAN+rVV10": 5.52, "PBEsol": 5.52, "RPBE": 5.63}}}, "binding energy, eV": {"static": {"r²SCAN": 2.08, "r²SCAN+rVV10": 2.13, "PBEsol": 2.04, "RPBE": 1.79}, "with zero-point energies": {"r²SCAN": 2.07, "r²SCAN+rVV10": 2.13, "PBEsol": 2.03, "RPBE": 1.78}}, "agreement": "r²SCAN, r²SCAN+rVV10, PBEsol and RPBE put the static binding energy from 1.79 to 2.13 eV, a spread of 16% of r²SCAN's value.", "log₁₀ of the vacancies per host atom that would trap half of the guests": {"100 °C": {"r²SCAN": -28.4, "r²SCAN+rVV10": -29.1, "PBEsol": -27.8, "RPBE": -24.5}, "400 °C": {"r²SCAN": -15.9, "r²SCAN+rVV10": -16.3, "PBEsol": -15.6, "RPBE": -13.7}, "800 °C": {"r²SCAN": -10.1, "r²SCAN+rVV10": -10.3, "PBEsol": -9.9, "RPBE": -8.7}}, "in r²SCAN": {"form": "The guest is on a site of Si, 0.36 Å from its centre. An atom of Si (2.8 Å from the guest) stands on a site of Ni.", "guest's nearest atoms' distances, Å": {"Ni": [2.22, 2.28, 2.3, 2.59, 2.62], "Si": [2.76]}, "guest's Bader charge, e": -0.58, "guest's Bader volume, Å³": 15.6, "quanta of the guest's vibrations, meV": [23, 29, 32], "relaxation volume, Å³": 13.2, "strain energy of the fixed cell, eV": 0.09, "atoms around the guest (x y z from it, Å)": "Ni 1.37 -0.04 -1.75; Ni 1.29 -1.77 0.65; Ni 1.30 1.77 0.69; Ni -1.38 -1.77 1.29; Ni -1.27 -0.02 -2.29; Si -1.47 1.86 1.42; Si 2.24 -0.02 1.89; Si -2.21 -1.72 -0.96; Si -2.26 1.70 -1.12; Si 0.34 -1.73 2.81; Si 0.38 1.67 -2.88; Si -0.36 -3.34 -0.03; Si 0.44 1.70 2.88; Si -0.35 3.35 -0.08; Si 0.36 -1.71 -2.89; Si 2.91 1.66 -0.95"}}, "at the Si vacancy": {"lone vacancy's formation energy, eV": {"r²SCAN": 1.69, "r²SCAN+rVV10": 1.82, "PBEsol": 2.12, "RPBE": 1.55}, "solution energy, with the making of the vacancy, eV": {"from Cl₂ gas": {"static": {"r²SCAN": 2.42, "r²SCAN+rVV10": 2.32, "PBEsol": 2.58, "RPBE": 2.69}, "with zero-point energies": {"r²SCAN": 2.44, "r²SCAN+rVV10": 2.34, "PBEsol": 2.6, "RPBE": 2.72}}, "from HCl, leaving H₂": {"static": {"r²SCAN": 3.39, "r²SCAN+rVV10": 3.29, "PBEsol": 3.51, "RPBE": 3.6}, "with zero-point energies": {"r²SCAN": 3.39, "r²SCAN+rVV10": 3.28, "PBEsol": 3.51, "RPBE": 3.6}}}, "binding energy, eV": {"static": {"r²SCAN": 3.93, "r²SCAN+rVV10": 4.07, "PBEsol": 4.09, "RPBE": 3.44}, "with zero-point energies": {"r²SCAN": 3.92, "r²SCAN+rVV10": 4.06, "PBEsol": 4.08, "RPBE": 3.43}}, "agreement": "r²SCAN, r²SCAN+rVV10, PBEsol and RPBE put the static binding energy from 3.44 to 4.09 eV, a spread of 17% of r²SCAN's value.", "log₁₀ of the vacancies per host atom that would trap half of the guests": {"100 °C": {"r²SCAN": -53.1, "r²SCAN+rVV10": -55.0, "PBEsol": -55.2, "RPBE": -46.5}, "400 °C": {"r²SCAN": -29.5, "r²SCAN+rVV10": -30.5, "PBEsol": -30.6, "RPBE": -25.8}, "800 °C": {"r²SCAN": -18.5, "r²SCAN+rVV10": -19.2, "PBEsol": -19.2, "RPBE": -16.2}}, "in r²SCAN": {"form": "The guest is on a site of Si, 0.28 Å from its centre.", "guest's nearest atoms' distances, Å": {"Ni": [2.22, 2.32, 2.32, 2.54, 2.55, 2.55]}, "guest's Bader charge, e": -0.55, "guest's Bader volume, Å³": 15.2, "quanta of the guest's vibrations, meV": [24, 28, 31], "relaxation volume, Å³": 7.4, "strain energy of the fixed cell, eV": 0.03, "atoms around the guest (x y z from it, Å)": "Ni -1.45 0.00 1.69; Ni -1.36 -1.76 -0.66; Ni -1.36 1.76 -0.66; Ni 1.20 0.00 2.24; Ni 1.31 -1.75 -1.32; Ni 1.31 1.75 -1.32; Si 2.16 -1.71 0.95; Si 2.16 1.71 0.95; Si -2.30 0.00 -1.90; Si -0.42 -1.70 -2.82; Si -0.42 1.70 -2.82; Si -0.45 -1.68 2.85; Si -0.45 1.68 2.85; Si 0.29 -3.34 0.00; Si 0.29 3.34 0.00; Si 2.83 0.00 -1.87"}}}, "notes_on_the_results": {"doubts": ["The fixed cell holds 0.32 eV of strain with the lowest interstitial, and in a larger one its energy would probably be lower by half of that or more."]}, "run_times": ["a perfect crystal, relaxed in r²SCAN in VASP, 4 runs (1 to 8 atoms): 64 to 976 s each on 32 vCPUs (AMD EPYC, Intel Xeon).", "a perfect crystal, relaxed in PBEsol in VASP, 3 runs (1 to 8 atoms): 35 to 882 s each on 32 vCPUs (AMD EPYC, Intel Xeon).", "a perfect crystal, relaxed in RPBE in VASP, 3 runs (1 to 8 atoms): 33 to 1,000 s each on 32 vCPUs (AMD EPYC, Intel Xeon).", "a perfect crystal, relaxed in r²SCAN+rVV10 in VASP, 3 runs (1 to 8 atoms): 77 to 1,468 s each on 32 vCPUs (AMD EPYC, Intel Xeon).", "a reference gas, relaxed in r²SCAN in VASP, with its vibrations, 3 runs (2 atoms): 197 to 272 s each on 16 vCPUs (AMD EPYC).", "a reference gas, relaxed in PBEsol in VASP, with its vibrations, 3 runs (2 atoms): 118 to 195 s each on 16 vCPUs (AMD EPYC).", "a reference gas, relaxed in RPBE in VASP, with its vibrations, 3 runs (2 atoms): 90 to 118 s each on 16 vCPUs (AMD EPYC).", "a reference gas, relaxed in r²SCAN+rVV10 in VASP, with its vibrations, 3 runs (2 atoms): 550 to 918 s each on 16 vCPUs (AMD EPYC).", "single points in r²SCAN and r²SCAN+rVV10 in VASP, with Bader charges by critic2, and r²SCAN's levels on the fine mesh, 12 runs (95 to 97 atoms): 1,846 to 4,980 s each on 32 vCPUs (AMD EPYC, Intel Xeon).", "a PBEsol single point in VASP, on the coarse mesh, 12 runs (95 to 97 atoms): 294 to 787 s each on 16 vCPUs (AMD EPYC, Intel Xeon).", "a RPBE single point in VASP, on the coarse mesh, 12 runs (95 to 97 atoms): 414 to 704 s each on 16 vCPUs (AMD EPYC, Intel Xeon).", "a search for forms and paths with the learned potential PET-MAD-S 1.6, which only proposes structures (97 atoms): 2,025 s on 8 vCPUs (AMD EPYC).", "a search for forms and paths with the learned potential PET-OMat-S 1.0, which only proposes structures (97 atoms): 1,501 s on 8 vCPUs (AMD EPYC).", "the choice of the next runs, with any further paths from the learned potential PET-MAD-S 1.6, 13 runs: 3 to 294 s each on 4 vCPUs (AMD EPYC, Intel Xeon).", "a r²SCAN single point in VASP, to screen a proposed structure, 120 runs (95 to 97 atoms): 437 to 2,307 s each on 16 vCPUs (AMD EPYC, Intel Xeon).", "a r²SCAN relaxation in VASP, with the guest's force constants, 6 runs (96 to 97 atoms): 1,447 to 4,300 s each on 32 vCPUs (AMD EPYC).", "a r²SCAN search for a saddle in VASP, with the guest's force constants and a descent to its ends, 12 runs (97 atoms): 3,924 to 7,581 s each on 32 vCPUs (AMD EPYC, Intel Xeon).", "PBEsol single points in VASP, with and without spin, 4 runs (96 to 97 atoms): 935 to 1,091 s each on 16 vCPUs (AMD EPYC, Intel Xeon).", "a search for single sites' forms with the learned potential PET-MAD-S 1.6, which only proposes structures, 2 runs (95 atoms): 472 to 602 s each on 4 vCPUs (AMD EPYC).", "a search for single sites' forms with the learned potential PET-OMat-S 1.0, which only proposes structures, 2 runs (95 atoms): 325 to 388 s each on 4 vCPUs (AMD EPYC).", "a r²SCAN relaxation in VASP, 2 runs (95 atoms): 648 to 865 s each on 32 vCPUs (AMD EPYC).", "a search for the guest's forms at a vacancy with the learned potential PET-MAD-S 1.6, which only proposes structures, 4 runs (96 atoms): 219 to 410 s each on 8 vCPUs (AMD EPYC).", "a search for the guest's forms at a vacancy with the learned potential PET-OMat-S 1.0, which only proposes structures, 2 runs (96 atoms): 180 to 202 s each on 8 vCPUs (AMD EPYC)."]}